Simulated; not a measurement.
{"material": "R-3m YOF(0001) on R-3m Bi₂Te₂Se(0001)", "family": "junctions of semiconductors and insulators", "design": {"substrate": "Bi2Te2Se", "film": "YOF", "fit": 1}, "method": "One abrupt interface between two stoichiometric slabs in vacuum, at 0 K, with the film strained to the substrate. Indices are on the axes of each space group's standard setting. Each crystal was relaxed beforehand in r²SCAN+rVV10 in VASP. The learned potential PET-MAD ranked its faces and endings, and with D3 chose the arrangement, and but for magnetic metals and some other magnets set the film's thinning and inner displacements and each slab's far face, which DFT holds as they are. r²SCAN+rVV10 in our DFT code (PAW, 480 eV, dipole correction) relaxed up to 6 Å on each side of the interface, and the same atoms of each slab alone, for up to three pairs of endings. The values are those of the pair with the highest work of separation less the cost of its two cuts, which is the potential's less what the bare slabs gain in DFT. Band edges are those of the unstrained bulk crystals in HSE06, plus any spin–orbit shift, lined up by the atoms' potentials in each slab's middle, and followed to the interface along any field there. The spin–orbit shifts of Bi₂Te₂Se are HSE06's own, on that build. They're how far the whole zone's edges move, against the mean potential, when the coupling is turned on. The spin–orbit shifts of YOF are from r²SCAN in VASP.", "check_against_measurements": {"summary": "The valence offsets were compared with published measurements on 103 pairs, whatever face was measured, and the conduction offsets on 40, many of them derived from measured gaps. They were 0.91 and 0.93 eV off (root mean square). Half of the valence offsets were within 0.38 eV, but 19 missed by over 1 eV, and the worst by 3.9 eV. Sorted afterwards, those with a face that is said to be made neutral by a partly filled plane, or with a warning of a field, did no better than predicting no change, and those with a gap of over 6 eV were about 1.2 eV off. The work and the dipole are unchecked. About a fifth of the library was added after this comparison: most of its magnets, ordered alloys and semimetals, every crystal of over 24 atoms, and those with Pr, Nd or a noble gas.", "properties": {"valence offset": {"bar": "missed, with a mean error in a change of 0.92 eV, against a bar of 0.35 and 1.76 for predicting no change", "least_change_taken_as_resolved": "0.95 eV"}, "conduction offset": {"bar": "missed, with a mean error in a change of 0.70 eV, against a bar of 0.35 and 1.42 for predicting no change", "least_change_taken_as_resolved": "0.95 eV"}}}, "known_limit": "Our DFT code often warns that a k-mesh, which is shifted off Γ, lacks the crystal's symmetry. For 107 bulk crystals with that warning, the HSE06 gaps were within 0.1 eV of VASP's. Its effect on the slabs is untested.", "warnings": ["Nothing tests how far the two crystals would react in time, or whether this interface could be grown. Other faces, endings or oxygen contents can give very different values."], "caution": "Some of these results are doubtful; see the notes after them.", "substrate": {"formula": "Bi2Te2Se", "space_group": "R-3m", "lattice_lengths_A": [4.306, 4.306, 30.945], "face": "(0001)", "cells_in_the_ending": 1, "outer_planes_before_relaxing": "Te, Bi at 1.8 Å", "on_the_relaxed_bare_face": "each element's outermost atom lies at a depth of 0.0 Å for Te, 1.8 Å for Bi and 3.6 Å for Se", "hse06_gap_eV": 0.24, "r2scan_rvv10_gap_without_spin_orbit_coupling_eV": 0.54, "spin_orbit_coupling_included": true, "bare_ionisation_energy_eV": 5.41, "bare_electron_affinity_eV": 5.17}, "film": {"formula": "YOF", "space_group": "R-3m", "lattice_lengths_A": [3.786, 3.786, 18.832], "face": "(0001)", "cells_in_the_ending": 1, "outer_planes_before_relaxing": "F, Y at 1.0 Å, O at 1.6 Å", "on_the_relaxed_bare_face": "each element's outermost atom lies at a depth of 0.0 Å for F, 1.1 Å for Y and 1.7 Å for O", "note": "The lattice lengths are the unstrained crystal's, and the bare levels the strained film's.", "hse06_gap_eV": 6.66, "r2scan_rvv10_gap_without_spin_orbit_coupling_eV": 5.47, "spin_orbit_coupling_included": true, "bare_ionisation_energy_eV": 7.62, "bare_electron_affinity_eV": 0.96}, "fit": "4 cells of YOF(0001) on 3 of Bi₂Te₂Se(0001), with [11-20] along [10-10], in 48.2 Å² and 117 atoms; the film is strained by −1.5% and −1.5% in the plane and +1.6% along its normal", "values": {"valence_offset_eV": -2.32, "conduction_offset_eV": 4.1, "work_of_separation_J_per_m2": 0.23, "shortest_distance_across_A": 3.15, "interface_dipole_eV": -0.11, "alignment": "straddling (type I), with the lower conduction edge in Bi₂Te₂Se and the higher valence edge in Bi₂Te₂Se"}, "standard_errors": {}, "definitions": {"valence_offset_eV": "The film's valence edge less the substrate's.", "conduction_offset_eV": "The film's conduction edge less the substrate's.", "work_of_separation_J_per_m2": "The energy to part the interface into two relaxed slabs, with the film still strained.", "shortest_distance_across_A": "The shortest distance between an atom of the substrate and one of the film.", "interface_dipole_eV": "How far joining raises the film's levels against the substrate's, from where a common vacuum level puts them."}, "search": ["the learned potential PET-MAD, with D3's dispersion, relaxed 32 placings, and has a work of separation of 0.27 J/m² for this one", "Bi₂Te₂Se ends, before relaxing and in one cell of its face, in Te, Bi at 1.8 Å", "YOF ends, before relaxing and in one cell of its face, in F, Y at 1.0 Å, O at 1.6 Å"], "other_endings": [], "bonding": "shortest distance across 3.15 Å (F–Te, the film's atom first); contacts within 1.17 times their covalent radii and 0.7 Å of both atoms' shortest: none", "structure": {"cell_A": [[0.0, 7.459, 0.0], [-6.459, -3.729, 0.0], [0.0, 0.0, 64.0]], "symbols": "Te Bi Se Bi Te Te Bi Se Bi Te Te Bi Se Bi Te Te Bi Se Bi Te Te Bi Se Bi Te Te Bi Se Bi Te Te Bi Se Bi Te Te Bi Se Bi Te Te Bi Se Bi Te F Y O O Y F F Y O O Y F F Y O O Y F F Y O O Y F F Y O O Y F F Y O O Y F F Y O O Y F F Y O O Y F F Y O O Y F F Y O O Y F F Y O O Y F F Y O O Y F", "substrate_atoms": 45, "positions_from_the_learned_potential_A": [[-4.3, 0.0, 7.74], [-2.15, 1.25, 9.5], [-4.3, 2.49, 11.35], [-0.0, 0.0, 13.19], [-2.15, 1.24, 14.94], [-4.31, 2.49, 18.05], [-0.0, 0.0, 19.81], [-2.15, 1.24, 21.65], [-4.31, 2.49, 23.5], [-2.15, 3.73, 25.26], [-2.15, 1.24, 28.36], [-4.31, 2.49, 30.12], [-4.28, -0.01, 31.94], [-2.16, 1.25, 33.81], [-4.35, 2.47, 35.56], [-6.45, 3.73, 7.74], [-4.3, -2.48, 9.5], [-6.45, -1.24, 11.35], [-2.15, 3.73, 13.19], [-4.31, -2.49, 14.94], [-6.46, -1.24, 18.05], [-2.15, 3.73, 19.81], [-4.31, -2.49, 21.65], [-0.0, 2.49, 23.5], [-4.31, -0.0, 25.26], [-4.31, -2.49, 28.36], [-0.0, 2.49, 30.12], [-0.01, 0.03, 31.94], [-4.32, 4.96, 33.81], [-0.0, 2.53, 35.54], [-2.14, 3.73, 7.74], [-6.45, 1.25, 9.5], [-2.15, -1.24, 11.35], [-4.31, 0.0, 13.19], [-0.0, 4.97, 14.94], [-2.15, -1.24, 18.05], [-4.31, 0.0, 19.81], [-0.0, 4.97, 21.65], [-2.15, -1.24, 23.5], [-0.0, -0.0, 25.26], [-6.46, 1.24, 28.36], [-2.15, -1.24, 30.12], [-2.17, 3.71, 31.94], [-0.01, 4.97, 33.79], [-2.13, 6.18, 35.54], [-1.96, 5.18, 56.26], [-3.03, -0.41, 55.16], [-4.11, -2.28, 54.57], [-3.03, -0.41, 52.88], [-4.11, 1.45, 52.3], [-1.96, 5.18, 51.22], [-0.88, -0.41, 49.86], [-1.96, 5.18, 48.79], [-3.03, -0.41, 48.21], [-1.96, 5.18, 46.49], [-3.03, -0.41, 45.91], [-4.11, -2.28, 44.84], [-3.03, -0.41, 43.45], [-4.11, 1.45, 42.39], [-1.96, 5.18, 41.79], [-0.88, -0.42, 40.1], [-1.95, 5.18, 39.51], [-3.06, -0.38, 38.43], [-1.96, 1.46, 56.26], [-3.03, 3.32, 55.16], [-4.11, 1.45, 54.57], [-3.03, 3.32, 52.88], [-4.11, -2.28, 52.3], [-1.96, 1.45, 51.22], [-0.88, 3.32, 49.86], [-1.96, 1.45, 48.79], [-3.03, 3.32, 48.21], [-1.96, 1.45, 46.49], [-3.03, 3.32, 45.91], [-4.11, 1.45, 44.84], [-3.03, 3.32, 43.45], [-4.11, -2.28, 42.38], [-1.96, 1.45, 41.8], [-0.88, 3.31, 40.1], [-1.96, 1.45, 39.53], [-3.0, 3.31, 38.41], [-5.19, 3.32, 56.26], [-6.26, -2.28, 55.16], [-0.88, -0.41, 54.57], [-6.26, -2.28, 52.88], [-0.88, 3.32, 52.3], [-5.19, 3.32, 51.22], [-4.11, -2.28, 49.86], [-5.19, 3.32, 48.79], [-6.26, -2.28, 48.21], [-5.19, 3.32, 46.49], [-6.26, -2.28, 45.91], [-0.88, -0.41, 44.84], [-6.26, -2.28, 43.45], [-0.88, 3.32, 42.39], [-5.19, 3.32, 41.79], [-4.11, -2.28, 40.09], [-5.19, 3.31, 39.52], [-6.27, -2.31, 38.44], [-5.19, -0.41, 56.26], [-6.26, 1.45, 55.16], [-0.88, 3.32, 54.57], [-6.26, 1.45, 52.88], [-0.88, -0.41, 52.3], [-5.19, -0.41, 51.22], [-4.11, 1.45, 49.86], [-5.19, -0.41, 48.79], [-6.26, 1.45, 48.21], [-5.19, -0.41, 46.49], [-6.26, 1.45, 45.91], [-0.88, 3.32, 44.84], [-6.26, 1.45, 43.45], [-0.88, -0.42, 42.39], [-5.19, -0.42, 41.8], [-4.11, 1.45, 40.11], [-5.19, -0.41, 39.53], [-6.26, 1.44, 38.4]], "relaxed_positions_A": [[-4.3, 0.0, 7.74], [-2.15, 1.25, 9.5], [-4.3, 2.49, 11.35], [0.0, 0.0, 13.19], [-2.15, 1.24, 14.94], [-4.31, 2.49, 18.05], [0.0, 0.0, 19.81], [-2.15, 1.24, 21.65], [-4.31, 2.49, 23.5], [-2.15, 3.73, 25.26], [-2.15, 1.24, 28.36], [-4.31, 2.49, 30.12], [-4.28, -0.01, 31.96], [-2.16, 1.25, 33.81], [-4.34, 2.47, 35.56], [-6.45, 3.73, 7.74], [-4.3, -2.48, 9.5], [-6.45, -1.24, 11.35], [-2.15, 3.73, 13.19], [-4.31, -2.49, 14.94], [-6.46, -1.24, 18.05], [-2.15, 3.73, 19.81], [-4.31, -2.49, 21.65], [0.0, 2.49, 23.5], [-4.31, 0.0, 25.26], [-4.31, -2.49, 28.36], [0.0, 2.49, 30.12], [-0.01, 0.03, 31.96], [-4.31, 4.97, 33.82], [-0.0, 2.53, 35.54], [-2.14, 3.73, 7.74], [-6.45, 1.25, 9.5], [-2.15, -1.24, 11.35], [-4.31, 0.0, 13.19], [0.0, 4.97, 14.94], [-2.15, -1.24, 18.05], [-4.31, 0.0, 19.81], [0.0, 4.97, 21.65], [-2.15, -1.24, 23.5], [0.0, 0.0, 25.26], [-6.46, 1.24, 28.36], [-2.15, -1.24, 30.12], [-2.17, 3.71, 31.96], [0.0, 4.97, 33.79], [-2.12, 6.19, 35.55], [-1.96, 5.18, 56.25], [-3.03, -0.42, 55.16], [-4.11, -2.28, 54.56], [-3.03, -0.42, 52.87], [-4.11, 1.45, 52.29], [-1.96, 5.18, 51.21], [-0.88, -0.42, 49.85], [-1.96, 5.18, 48.78], [-3.03, -0.42, 48.2], [-1.96, 5.18, 46.48], [-3.03, -0.42, 45.9], [-4.11, -2.28, 44.83], [-3.03, -0.42, 43.47], [-4.11, 1.45, 42.4], [-1.96, 5.17, 41.82], [-0.89, -0.42, 40.13], [-1.96, 5.17, 39.54], [-3.06, -0.39, 38.47], [-1.96, 1.45, 56.25], [-3.03, 3.31, 55.16], [-4.11, 1.45, 54.56], [-3.03, 3.31, 52.87], [-4.11, -2.28, 52.29], [-1.96, 1.45, 51.21], [-0.88, 3.31, 49.85], [-1.96, 1.45, 48.78], [-3.03, 3.31, 48.2], [-1.96, 1.45, 46.48], [-3.03, 3.31, 45.9], [-4.11, 1.45, 44.83], [-3.04, 3.31, 43.47], [-4.11, -2.28, 42.4], [-1.96, 1.45, 41.82], [-0.88, 3.31, 40.13], [-1.96, 1.45, 39.55], [-3.01, 3.32, 38.46], [-5.19, 3.32, 56.25], [-6.26, -2.28, 55.16], [-0.88, -0.42, 54.56], [-6.26, -2.28, 52.87], [-0.88, 3.31, 52.29], [-5.19, 3.31, 51.21], [-4.11, -2.28, 49.85], [-5.19, 3.31, 48.78], [-6.26, -2.28, 48.2], [-5.19, 3.31, 46.48], [-6.26, -2.28, 45.9], [-0.88, -0.42, 44.83], [-6.26, -2.28, 43.47], [-0.88, 3.31, 42.4], [-5.19, 3.31, 41.82], [-4.11, -2.28, 40.12], [-5.19, 3.31, 39.54], [-6.26, -2.31, 38.48], [-5.19, -0.41, 56.25], [-6.26, 1.45, 55.16], [-0.88, 3.31, 54.56], [-6.26, 1.45, 52.87], [-0.88, -0.42, 52.29], [-5.19, -0.42, 51.21], [-4.11, 1.45, 49.85], [-5.19, -0.42, 48.78], [-6.26, 1.45, 48.2], [-5.19, -0.42, 46.48], [-6.26, 1.45, 45.9], [-0.88, 3.31, 44.83], [-6.26, 1.45, 43.47], [-0.88, -0.42, 42.4], [-5.19, -0.42, 41.82], [-4.11, 1.45, 40.13], [-5.19, -0.41, 39.55], [-6.27, 1.44, 38.44]], "largest_force_eV_per_A": 0.073}, "notes_on_the_results": {"warnings": ["Spin–orbit coupling may close or invert Bi₂Te₂Se's gap, so its edges may be out by a few tenths of an eV.", "The comparison with measurements had no search of the whole zone, and took every spin–orbit shift from r²SCAN, so it doesn't test how the edges of Bi₂Te₂Se are found here."]}, "run_times": ["structure search with the learned potential PET-MAD and D3 (117 atoms): 119 s on 16 vCPUs (Intel Xeon).", "r²SCAN+rVV10 potentials and edges of a bulk crystal in our DFT code, 2 runs (5 to 6 atoms): 8 to 11 s each on 16 vCPUs (AMD EPYC).", "HSE06 band edges of a bulk crystal in our DFT code, 2 runs (5 to 6 atoms): 9 to 10 s each on 16 vCPUs (AMD EPYC).", "r²SCAN+rVV10 relaxation of a slab in our DFT code, 3 runs (45 to 117 atoms): 53 to 933 s each on 16 vCPUs (AMD EPYC, Intel Xeon).", "r²SCAN+rVV10 single point of a slab in our DFT code, 3 runs (45 to 117 atoms): 46 to 225 s each on 16 vCPUs (Intel Xeon).", "HSE06 band edges of Bi₂Te₂Se, at listed points and over the zone, in our DFT code (5 atoms): 17 s on 16 vCPUs (Intel Xeon).", "HSE06 band edges of Bi₂Te₂Se over the zone, without and with spin–orbit coupling, each started from r²SCAN, in our DFT code (5 atoms): 172 s on 16 vCPUs (Intel Xeon).", "HSE06 band edges of YOF, at listed points and over the zone, in our DFT code (6 atoms): 13 s on 16 vCPUs (AMD EPYC)."]}